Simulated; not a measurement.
{"series": "Adsorption of the compounds M(OEt)3 on hydroxylated α-Al₂O₃(0001), with 15.3 bridging OH per nm²", "what_changes": "the central atom M", "about": "These values are gathered from the members' own records, and the series may have further members that aren't given here. A pair of members is compared in the methods that have both. The methods disagree on it if two put it in opposite orders, each by more than any stated margin, and it's otherwise too close to tell if one is within that margin. Signs are counted likewise. A percentage is null where the mean size is within the margin. Agreement between methods doesn't show that they're right.", "quantities": [{"quantity": "adsorption energy, in eV", "methods_and_checks": ["Plane-wave PAW DFT, with one adsorbate in a periodic slab's cell. A learned potential proposed the poses, r²SCAN+rVV10 relaxed the best, and the other functionals took its lowest structure, which they relaxed again on metals and left as it was elsewhere, so another form may be lower in them. Each value is for the lowest structure found in which the adsorbate stays whole, counted from the clean slab and the free adsorbate, and is negative for binding. A member that reacted in every start, or in effect in its lowest structure, is missing. Reactions weren't searched for and no barrier was calculated, so a member with no remark on a lower product may be only metastable too. Members can also differ in their cell, as each one's coverage shows, and unlike surfaces in their slab's thickness and in how fully they're ended."], "members": [{"member": "B(OEt)3", "note": "0.7 per nm²; hydrogen-bonded; its class is unchecked against measurements", "r²SCAN+rVV10": -1.02, "rev-vdW-DF2": -0.89, "RPBE-D3": -1.02, "HSE06-D3": -1.05, "ωB97M-V": -1.09}, {"member": "Al(OEt)3", "note": "0.7 per nm²; Al bonded to the surface's O at 1.82 Å, hydrogen-bonded; counted from the monomer, though its vapour can be largely dimers; its class is unchecked against measurements", "r²SCAN+rVV10": -2.91, "rev-vdW-DF2": -2.62, "RPBE-D3": -2.62, "HSE06-D3": -3.0, "ωB97M-V": -2.92}, {"member": "P(OEt)3", "note": "0.7 per nm²; hydrogen-bonded; its class is unchecked against measurements", "r²SCAN+rVV10": -1.05, "rev-vdW-DF2": -0.92, "RPBE-D3": -1.01, "HSE06-D3": -1.12, "ωB97M-V": -1.09}, {"member": "As(OEt)3", "note": "0.7 per nm²; hydrogen-bonded; its class is unchecked against measurements", "r²SCAN+rVV10": -1.11, "rev-vdW-DF2": -0.99, "RPBE-D3": -1.13, "HSE06-D3": -1.21, "ωB97M-V": -1.17}, {"member": "Sb(OEt)3", "note": "0.7 per nm²; Sb partly bonded to the surface's O at 2.56 Å, hydrogen-bonded; its class is unchecked against measurements", "r²SCAN+rVV10": -1.4, "rev-vdW-DF2": -1.27, "RPBE-D3": -1.28, "HSE06-D3": -1.56, "ωB97M-V": -1.4}], "agreement": {"margin": 0.05, "all methods": {"on_each_member's_sign": {"agree": 5, "disagree": 0}, "on_each_pair's_order": {"agree": 9, "disagree": 0, "too_close_to_tell": 1}}, "rev-vdW-DF2 against r²SCAN+rVV10": {"on_each_member's_sign": {"agree": 5, "disagree": 0}, "on_each_pair's_order": {"agree": 9, "disagree": 0, "too_close_to_tell": 1}, "mean_difference": 0.16, "mean_absolute_difference_as_percent_of_the_mean_size": 10.7, "mean_absolute_difference_in_changes_between_members_as_percent_of_their_mean_size": 8.2}, "RPBE-D3 against r²SCAN+rVV10": {"on_each_member's_sign": {"agree": 5, "disagree": 0}, "on_each_pair's_order": {"agree": 9, "disagree": 0, "too_close_to_tell": 1}, "mean_difference": 0.086, "mean_absolute_difference_as_percent_of_the_mean_size": 6.3, "mean_absolute_difference_in_changes_between_members_as_percent_of_their_mean_size": 17.9}, "HSE06-D3 against r²SCAN+rVV10": {"on_each_member's_sign": {"agree": 5, "disagree": 0}, "on_each_pair's_order": {"agree": 9, "disagree": 0, "too_close_to_tell": 1}, "mean_difference": -0.09, "mean_absolute_difference_as_percent_of_the_mean_size": 6.0, "mean_absolute_difference_in_changes_between_members_as_percent_of_their_mean_size": 7.0}, "ωB97M-V against r²SCAN+rVV10": {"on_each_member's_sign": {"agree": 5, "disagree": 0}, "on_each_pair's_order": {"agree": 9, "disagree": 0, "too_close_to_tell": 1}, "mean_difference": -0.036, "mean_absolute_difference_as_percent_of_the_mean_size": 2.4, "mean_absolute_difference_in_changes_between_members_as_percent_of_their_mean_size": 4.6}}}]}